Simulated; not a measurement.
{"property": "local vibrational modes of a defect", "host": "Hf₀.₅Zr₀.₅O₂ in hafnia's polar orthorhombic form, with Hf and Zr in alternate (001) planes", "formula": "HfZrO4", "defect": "La on a site of Hf paired with an interstitial H", "symbol": "La_Hf–H_i", "charge": "-2", "space_group_of_the_host": "Pc", "series": ["Local modes of an interstitial H paired with another defect, in Hf₀.₅Zr₀.₅O₂ in hafnia's polar orthorhombic form, with Hf and Zr in alternate (001) planes", "Local modes of La_Hf–H_i in Hf₀.₅Zr₀.₅O₂ in hafnia's polar orthorhombic form, with Hf and Zr in alternate (001) planes, by charge", "Local modes of La_Hf–H_i(-2) across hosts"], "method": "Every value is calculated by DFT, and not measured, in the plane-wave PAW program VASP 6.6.1, and is in the meta-GGA r²SCAN unless it's under another method's name. The cell has 96 sites, on the lattice of r²SCAN in our DFT code, with one mean-value k-point, a cutoff of 500 eV and the PAW files H_GW, Hf_sv_GW, La_GW, O_GW_new and Zr_sv_GW. Its charge has a uniform background, and its forces no correction for that. Each run began with a rough one in PBEsol, from neutral atoms, whose mismatch in charge can set off a BRMIX warning there. The form and spin that it starts from were the lowest at this charge in HSE06, in a search of many sites, shapes and spins in our DFT code, on an earlier build, in which this charge is stable for some Fermi levels. That leaves out states whose carrier spreads into the host's bands. Such a search misses a lower form in about 4% of cases. r²SCAN relaxed that start, and moved the light atom (H#1) by ±0.02 Å along three axes. The other force constants began as the perfect supercell's in r²SCAN, with guessed springs for new bonds. Those that a local mode needs were then calculated, by further moves along it, until at least 95% of it lay along calculated moves. That analysis is by our own code. To compare methods, the screened hybrid HSE06 and the GGAs PBEsol and RPBE were each set to relax the defect in that cell, and to move it there along the highest of those modes, up to three (only the highest of a degenerate set), allowing for a small change in their shape. All keep that one lattice. Each method's own would change its values. There is no dispersion term, spin–orbit coupling, temperature or zero-point expansion of the lattice.", "lab_check": "For modes of H, r²SCAN passed a check against 43 measured lines, mostly stretches, in Si, Ge, III–V and II–VI compounds and oxides. Taking the anharmonic fundamental where one is given, it was 3.3% off on average and 12% at worst, and its changes between defects in one host were 15% off, with the right sign in all 61 that were over 3%. Ten of those stretches have only a harmonic value, which was 5% too high on average. With the same anharmonic shifts, HSE06 was about 4% off (mostly too high), PBEsol 6% (mostly too low) and RPBE 3%. Over both H and heavier atoms, 45 isotope shifts were 4.6% off. Most of the measured lines were read in abstracts, reviews and tables, and no mode in a gap of the host's bands was among them.", "known_error": "In 95 defects in oxides, nitrides and other crystals with wide gaps, a cell of about twice this size changed local modes by 0.5% on average and 2.6% at most, but for one that relaxed otherwise. A 2×2×2 k-mesh changed those of about 120 defects by 0.2% on average and 3% at most. Harder PAW files at 950 eV changed 115 defects' modes by 0.5% on average and 7% at most. Moving every atom changed three defects' by at most 0.2%. A mode near a band's edge can count as local in one cell and not in another, and one can be missed if it's weakly localised, above all in a gap, or if it lies mostly on a displaced neighbour. Under 1,000 cm⁻¹ HSE06's values, which come from its forces, are now and then rough. ", "definitions": "A local mode here lies outside the perfect crystal's phonon bands (over 1% above their top, or in a gap and 2.5% clear of them), and has at least 30% of its kinetic energy on the light atoms and their neighbours. The defect's other atoms may have modes of their own, which are given apart, and only where they were calculated and lie over 2% above the bands. The point group is that of the atoms within about 3 Å of the defect, to 0.05 Å. Modes that it makes degenerate are given as one, at their mean, since the cell's shape and its k-points can split them, and can lower the point group too. Wavenumbers are harmonic unless they're called anharmonic, and are for each element's commonest isotope. Whether a mode shows in infrared absorption or Raman scattering isn't calculated. A light atom's force constants and own wavenumbers are with every other atom held, along its three principal axes, and aren't lines of a spectrum. Its quartiles are those of the wavenumbers among which its kinetic energy along that axis is shared once all atoms move. Inside the host's bands these are rough, since they rest mostly on the perfect crystal's force constants, and are no sharp lines. A small v is a vacancy.", "structure_in_r²SCAN": {"shape": "One H lies between the sites, with 1 Zr at 2.01 Å, 1 Hf at 2.15 Å, 4 O at 2.22 to 2.30 Å and 1 La at 2.32 Å. One La lies on a 7-fold site of Hf, with 8 O at 2.31 to 3.11 Å and 1 H at 2.32 Å. Those two atoms are 2.32 Å apart. Of the host's other atoms, these have drawn together: O–Zr from 3.23 to 2.28 Å.", "point_group": "C1", "atoms_Å": {"H#1": "0.000 0.000 0.000", "Zr#2": "0.108 -0.304 1.986", "Hf#3": "-2.071 -0.294 -0.480", "O#4": "-1.040 -1.798 0.775", "O#5": "-0.931 0.904 -1.830", "O#6": "-1.685 0.742 1.330", "O#7": "1.743 -1.293 0.749", "La#8": "0.358 2.247 -0.466", "O#9": "0.995 1.485 1.722"}, "largest_force_left_eV/Å": 0.01}, "electrons_in_r²SCAN": {"net_spin_μB": 0, "least_gap_within_one_spin_at_the_k_point_eV": 4.14, "energies_of_other_net_spins_above_it_unrelaxed_eV": {"2 μB": 4.33}}, "top_of_the_host's_phonon_bands_in_r²SCAN": "784 cm⁻¹, from the force constants of a perfect cell of 144 sites. Those lack the long-range field of the longest longitudinal optical waves, which may lie higher, or in a gap. Without that field a gap among the optical bands can also close, and a mode in it then isn't listed.", "local_modes": [{"r²SCAN_wavenumber_cm⁻¹": 1474, "degeneracy": 1, "lies": "88% above the host's phonon bands", "shares_of_its_kinetic_energy": {"H#1": 0.98}, "moves_for_a_longest_of_1": {"H#1": "0.00 -0.62 0.78"}, "changes_of_bonds_with_those_moves": {"H#1–Zr#2": -0.87, "H#1–O#4": -0.8, "H#1–O#5": 0.91, "H#1–O#6": -0.26, "H#1–O#7": -0.62, "H#1–La#8": 0.76, "H#1–O#9": -0.18}, "isotopes_in_r²SCAN": [{"change": "D in place of H at H#1", "wavenumber_cm⁻¹": 1054, "shift_cm⁻¹": -419.6, "ratio_of_H's_to_D's": 1.398}], "by_method_cm⁻¹": {"r²SCAN": 1474, "HSE06": 1477, "PBEsol": 1413, "RPBE": 1461}, "methods'_range_as_%_of_their_mean": 4.4}, {"r²SCAN_wavenumber_cm⁻¹": 1154, "degeneracy": 1, "lies": "47% above the host's phonon bands", "shares_of_its_kinetic_energy": {"H#1": 0.95, "O#6": 0.03}, "moves_for_a_longest_of_1": {"H#1": "0.58 -0.63 -0.51"}, "changes_of_bonds_with_those_moves": {"H#1–Zr#2": 0.38, "H#1–Hf#3": 0.36, "H#1–O#6": 0.98, "H#1–O#7": -0.66, "H#1–La#8": 0.42, "H#1–O#9": 0.5}, "isotopes_in_r²SCAN": [{"change": "D in place of H at H#1", "wavenumber_cm⁻¹": 847, "shift_cm⁻¹": -307.3, "ratio_of_H's_to_D's": 1.363}, {"change": "¹⁸O in place of ¹⁶O at O#6", "wavenumber_cm⁻¹": 1152, "shift_cm⁻¹": -1.6}], "by_method_cm⁻¹": {"r²SCAN": 1154, "HSE06": 1162, "PBEsol": 1094, "RPBE": 1119}, "methods'_range_as_%_of_their_mean": 6.0}, {"r²SCAN_wavenumber_cm⁻¹": 1139, "degeneracy": 1, "lies": "45% above the host's phonon bands", "shares_of_its_kinetic_energy": {"H#1": 0.93, "O#4": 0.03}, "moves_for_a_longest_of_1": {"H#1": "0.81 0.46 0.36"}, "changes_of_bonds_with_those_moves": {"H#1–Zr#2": -0.33, "H#1–Hf#3": 0.93, "H#1–O#4": 0.67, "H#1–O#5": 0.47, "H#1–O#6": 0.26, "H#1–O#7": -0.49, "H#1–La#8": -0.5, "H#1–O#9": -0.87}, "isotopes_in_r²SCAN": [{"change": "D in place of H at H#1", "wavenumber_cm⁻¹": 846, "shift_cm⁻¹": -293.5, "ratio_of_H's_to_D's": 1.347}, {"change": "¹⁸O in place of ¹⁶O at O#4", "wavenumber_cm⁻¹": 1137, "shift_cm⁻¹": -1.8}], "by_method_cm⁻¹": {"r²SCAN": 1139, "HSE06": 1145, "PBEsol": 1118, "RPBE": 1149}, "methods'_range_as_%_of_their_mean": 2.7}], "light_atoms_in_r²SCAN": [{"atom": "H#1", "neighbours_Å": {"Zr#2": 2.012, "Hf#3": 2.146, "O#4": 2.217, "O#5": 2.243, "O#6": 2.272, "O#7": 2.296, "La#8": 2.323, "O#9": 2.482}, "principal_axes": [{"axis": "0.00 -0.62 0.79", "force_constant_eV/Å²": 7.91, "own_wavenumber_cm⁻¹": 1461, "quartiles_cm⁻¹": [1470, 1470, 1470]}, {"axis": "-0.57 0.64 0.51", "force_constant_eV/Å²": 4.72, "own_wavenumber_cm⁻¹": 1129, "quartiles_cm⁻¹": [1150, 1150, 1150]}, {"axis": "0.82 0.45 0.35", "force_constant_eV/Å²": 4.52, "own_wavenumber_cm⁻¹": 1105, "quartiles_cm⁻¹": [1140, 1140, 1140]}], "harmonic_zero_point_energy_saved_by_D_meV": 66}], "bonds_by_method_Å": {"H#1–Zr#2": {"r²SCAN": 2.012, "HSE06": 2.017, "PBEsol": 2.026, "RPBE": 2.013}}, "host_crystal": {"primitive_cell_Å": ["0.0000 5.0511 0.0000", "-0.0077 0.0000 5.0781", "5.2654 0.0000 -0.0080"], "supercell_matrices": {"96 sites": [[0, 0, 2], [1, 2, 0], [-2, 0, 1]]}}, "run_times": ["r²SCAN relaxation, force constants and local modes, in VASP, in the small cell (97 atoms): 6,757 s on 16 vCPUs (Intel Xeon).", "another method's or cell's relaxation and displacements, in VASP, with no result as it passed its time limit: 43,204 s on 32 vCPUs (Intel Xeon).", "HSE06 relaxation and displacements, in VASP, in the small cell (97 atoms): 7,591 s on 60 vCPUs (AMD EPYC).", "PBEsol relaxation and displacements, in VASP, in the small cell (97 atoms): 1,727 s on 16 vCPUs (AMD EPYC).", "RPBE relaxation and displacements, in VASP, in the small cell (97 atoms): 1,968 s on 16 vCPUs (AMD EPYC).", "r²SCAN single point at another spin, in VASP, in the small cell (97 atoms): 546 s on 16 vCPUs (AMD EPYC)."]}